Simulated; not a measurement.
{"formula": "Ba3Rh2RuO9", "space_group": "R3m", "property": "dielectric response", "method": {"name": "PBEsol+U (U = 3.5 eV on Ru) perturbation theory, at 0 K", "program": "dft", "known_error": "In our tests of PBEsol on magnetic insulators, nearly all with a U, the electronic permittivity was typically 17% above the measured one (17 crystals, whose mean errors ran from 5 to 40%), and the static one typically 15% off, mostly too high, and at worst by about 43% (19, many measured at room temperature), but no tested crystal had a moment on a 4d or 5d metal."}, "notes": ["The remaining notes are on the crystal's structure and ground state.", "r²SCAN can choose the wrong magnetic order, or give one to a crystal that really has none."], "caution": "The crystal's structure or ground state is in some doubt; see the notes after the results.", "values": {"static_permittivity": null, "electronic_permittivity": null, "ionic_permittivity": null, "refractive_index": null, "principal_refractive_indices": null, "birefringence": null, "reflectance_below_the_gap": null, "electronic_polarisability_Å3_per_formula_unit": null, "static_permittivity_tensor": null, "electronic_permittivity_tensor": null, "born_charges_e": null, "infrared_active_frequencies_cm-1": null, "permittivity_that_each_adds": null, "other_optical_frequencies_cm-1": null, "highest_polar_longitudinal_frequency_cm-1": null}, "structure": {"cell": {"a": 5.762, "c": 21.682}, "sites": [["Ba", "3a", 0, 0, 0], ["Ba", "3a", 0, 0, 0.2146], ["Ba", "3a", 0, 0, 0.4362], ["Rh", "3a", 0, 0, 0.7189], ["Rh", "3a", 0, 0, 0.835], ["Ru", "3a", 0, 0, 0.6018], ["O", "9b", 0.1567, 0.8433, 0.7776], ["O", "9b", 0.1636, 0.8364, 0.5535], ["O", "9b", 0.1779, 0.8221, 0.3258]], "relaxed_in": "r²SCAN", "starting_structure": "a guess, made by putting other elements into another crystal's structure, and relaxing or resizing it with learned potentials"}, "ground_state": {"method": "r²SCAN", "program": "dft", "energy_above_hull_meV_per_atom": 0, "magnetic_order": "ferromagnetic", "kind_of_order_is_decided_in_this_method": false}, "notes_on_the_results": {"notes": ["No permittivity is given. In r²SCAN the gap is under 0.3 eV, so the crystal was relaxed again in PBEsol+U, with a U of 3.5 eV on Ru. These results are for that crystal, and the structure that is given is the one from which it began. The new cell is 2.4% smaller. In PBEsol+U the crystal has no gap, so it screens a steady field completely.", "The remaining notes are on the crystal's structure and ground state.", "The magnetic order is undecided, since the lowest states are too close to rank with confidence.", "The Ru ions lie on a symmetry axis and, by a rough count from the net moment, may have their d level partly filled, and no run started from a Jahn–Teller distortion that alternates from ion to ion. So r²SCAN could have missed a gap that needs such a distortion, or an order of the orbitals or charges.", "Without a U, the gap in r²SCAN of a compound with moments on an open d shell can be several times too narrow.", "The ground state leaves out spin–orbit coupling, which is strong on Ru, and can change or remove the moments, and with them the order and any gap."]}, "run_times": {"this_property": ["PBEsol+U single point, 12 runs (15 atoms, spin-polarised): from 9 s (36 k-points, light settings) to 24 s (50 k-points) on 4 vCPUs (AMD EPYC), summing to 3.4 min.", "PBEsol+U single point (15 atoms, 500 k-points, spin-polarised): 13 s on 16 vCPUs (AMD EPYC).", "PBEsol+U search for the lowest filling of the orbitals, 2 runs (15 atoms, 16 k-points, spin-polarised, light settings): 8 s each on 4 vCPUs (AMD EPYC).", "PBEsol+U relaxation (15 atoms, 196 k-points, spin-polarised, 7 steps): 12 s on 16 vCPUs (AMD EPYC).", "PBEsol+U single point with band energies, 2 runs (15 atoms, 500 k-points, spin-polarised): 24 s (bands at 52 k-points) and 27 s (bands at 151 k-points) on 16 vCPUs (AMD EPYC).", "Together these used 35 vCPU-minutes."]}}